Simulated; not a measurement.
{"series": "Local modes of N_O–v_Zn in wurtzite ZnO, by charge", "what_changes": "the charge", "about": "These values are gathered from the members' own records, and the series may have further members that aren't given here. A pair of members is compared in the methods that have both. The methods disagree on it if two put it in opposite orders, each by more than any stated margin, and it's otherwise too close to tell if one is within that margin. Signs are counted likewise. A percentage is null where the mean size is within the margin. Agreement between methods doesn't show that they're right.", "quantities": [{"quantity": "the harmonic wavenumber of the highest local vibrational mode of the defect's light atoms and their neighbours, in cm⁻¹", "methods_and_checks": ["Plane-wave PAW DFT in VASP, by finite displacements, in cells of 64 to 224 sites. Each method relaxes the defect itself, on one fixed lattice. A mode counts as local only outside the host's phonon bands, so a defect with none may still vibrate faster than one whose mode lies in a gap between them. Another method's value is for the mode that is highest in r²SCAN, though it may not be that method's own highest. It's r²SCAN's value times their ratio, which may be from a smaller cell or fewer k-points. A small v is a vacancy. For modes of heavier atoms, r²SCAN passed a check against 45 measured lines in semiconductors, with none in an oxide. It found no mode for one. Its harmonic values of the rest were 2.0% off on average and 9% at worst, and its changes between defects in one host were 8% off, with the right sign in 269 of the 270 that were over 3%. HSE06 was about 2% off, and PBEsol and RPBE 3 to 4% too low."], "members": [{"member": "-2", "note": "In r²SCAN it lies 13% above the host's phonon bands. The light atom with the largest share is N (86%), which is nearest to Zn at 1.90 Å and Zn at 1.90 Å.", "r²SCAN": 661.0, "HSE06": 664.0, "PBEsol": 652.0, "RPBE": 655.0}, {"member": "+1", "note": "In r²SCAN it lies 153% above the host's phonon bands. The light atom with the largest share is N (52%), which is nearest to O at 1.24 Å and Zn at 2.13 Å. Its name may not fit its structure.", "r²SCAN": 1477.0, "HSE06": 1605.0, "PBEsol": 1436.0, "RPBE": 1402.0}], "agreement": {"margin": 10.0, "all methods": {"on_each_member's_sign": {"agree": 2, "disagree": 0}, "on_each_pair's_order": {"agree": 1, "disagree": 0}}, "HSE06 against r²SCAN": {"on_each_member's_sign": {"agree": 2, "disagree": 0}, "on_each_pair's_order": {"agree": 1, "disagree": 0}, "mean_difference": 65.5, "mean_absolute_difference_as_percent_of_the_mean_size": 6.1, "mean_absolute_difference_in_changes_between_members_as_percent_of_their_mean_size": 15.3}, "PBEsol against r²SCAN": {"on_each_member's_sign": {"agree": 2, "disagree": 0}, "on_each_pair's_order": {"agree": 1, "disagree": 0}, "mean_difference": -25.0, "mean_absolute_difference_as_percent_of_the_mean_size": 2.3, "mean_absolute_difference_in_changes_between_members_as_percent_of_their_mean_size": 3.9}, "RPBE against r²SCAN": {"on_each_member's_sign": {"agree": 2, "disagree": 0}, "on_each_pair's_order": {"agree": 1, "disagree": 0}, "mean_difference": -40.5, "mean_absolute_difference_as_percent_of_the_mean_size": 3.8, "mean_absolute_difference_in_changes_between_members_as_percent_of_their_mean_size": 8.5}}}]}